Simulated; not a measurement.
{"material": "Fd-3m HfW₂(100) on Pnma Sb₂Se₃(100)", "family": "metals on semiconductors and insulators", "design": {"substrate": "Sb2Se3", "film": "HfW2", "fit": 1}, "method": "One abrupt interface between two stoichiometric slabs in vacuum, at 0 K, with the film strained to the substrate. Indices are on the axes of each space group's standard setting. Each crystal was relaxed beforehand in r²SCAN+rVV10 in VASP. The learned potential PET-MAD ranked its faces and endings, and with D3 chose the arrangement, and but for magnetic metals and some other magnets set the film's thinning and inner displacements and each slab's far face, which DFT holds as they are. r²SCAN+rVV10 in our DFT code (PAW, 480 eV, dipole correction) relaxed up to 6 Å on each side of the interface, and the same atoms of each slab alone, for up to three pairs of endings. The values are those of the pair with the highest work of separation less the cost of its two cuts, which is the potential's less what the bare slabs gain in DFT. Band edges are those of the unstrained bulk crystals in HSE06, plus any spin–orbit shift from r²SCAN in VASP, lined up by the atoms' potentials in each slab's middle, and followed to the interface along any field there.", "check_against_measurements": {"summary": "The barriers were compared with published measurements on 249 pairs, whatever face was measured and with a pair's two barriers related by its measured gap, and were 0.45 eV off for electrons and 0.53 for holes (root mean square), with the largest misses on wide gaps. Their differences between two substrates under one metal beat predicting none, though for electrons only narrowly without the gaps of over 5 eV, but those between two metals on one substrate didn't: they were 0.44 eV off against 0.38, though 70% of those measured at 0.2 eV or more had the right sign. The works were compared with those of 62 pairs, mostly from liquid drops on ceramics or glass and then raised by 28% (the median by which the solid metals' calculated surface energies exceed their liquids' measured surface tensions), and were 0.76 J/m² too high on average, most of all on nitrides, SiC and diamond, and their differences were worse than predicting none (1.04 against 0.54 J/m²). The dipole is unchecked. Where two metals' barriers were calculated to differ by 0.65 eV or more, the measured difference was typically a third of that, so a ranking of metals is the calculation's, and may not hold in real contacts. The 25 electron barriers that were calculated at 0.6 eV or less, with 1.5 eV or more for holes, were 0.5 eV too low on average. About a fifth of the library was added after this comparison: most of its magnets, ordered alloys and semimetals, every crystal of over 24 atoms, and those with Pr, Nd or a noble gas. Eleven electron barriers with those metals, seven of them Cr's, were then 0.77 eV off, or 0.43 without Cr on BN, which was 2.2 eV too low. Three more were stopped unfinished.", "properties": {"electron barrier": {"bar": "missed, with an error in a change of substrate of 0.63 eV, against a bar of 0.40 and 1.31 for predicting no change", "least_change_taken_as_resolved": "0.65 eV"}, "hole barrier": {"bar": "missed, with an error in a change of substrate of 0.80 eV, against a bar of 0.40 and 1.71 for predicting no change", "least_change_taken_as_resolved": "0.8 eV"}}, "failed": {"a barrier's change between two metals on one substrate": "an error of 0.44 eV, against a bar of 0.40 and 0.38 for predicting no change", "work of separation": "an error in a change of 1.04 J/m², against a bar of 0.45 and 0.54 for predicting no change"}}, "known_limit": "Against measurements of liquid metals on crystals with a gap, this method's works of separation did worse than predicting no change. They are those of ideal, clean faces, and can be many times the measured ones, above all on diamond, SiC and nitrides.", "warnings": ["Nothing tests how far the two crystals would react in time, or whether this interface could be grown. Other faces, endings or oxygen contents can give very different values."], "caution": "Some of these results are doubtful; see the notes after them.", "substrate": {"formula": "Sb2Se3", "space_group": "Pnma", "lattice_lengths_A": [11.993, 3.991, 11.636], "face": "(100)", "cells_in_the_ending": 1, "outer_planes_before_relaxing": "Se, SbSe at 0.9 Å, SbSe at 2.0 Å, SbSe at 3.0 Å", "on_the_relaxed_bare_face": "each element's outermost atom lies at a depth of 0.0 Å for Se and 0.9 Å for Sb", "hse06_gap_eV": 1.34, "r2scan_rvv10_gap_without_spin_orbit_coupling_eV": 1.12, "spin_orbit_coupling_included": true, "bare_ionisation_energy_eV": 5.47, "bare_electron_affinity_eV": 4.13}, "film": {"formula": "HfW2", "space_group": "Fd-3m", "lattice_lengths_A": [7.558, 7.558, 7.558], "face": "(100)", "cells_in_the_ending": 1, "outer_planes_before_relaxing": "Hf, W₂ at 0.9 Å, Hf at 1.9 Å, W₂ at 2.8 Å", "on_the_relaxed_bare_face": "each element's outermost atom lies at a depth of 0.0 Å for Hf and 0.7 Å for W", "note": "The lattice lengths are the unstrained crystal's, and the bare levels the strained film's.", "bare_work_function_eV": 3.94}, "fit": "5 cells of HfW₂(100) on 3 of Sb₂Se₃(100), with [031] along [001], in 139.3 Å² and 225 atoms; the film is strained by +0.2% and −2.6% in the plane and +1.2% along its normal", "values": {"electron_barrier_eV": 0.63, "hole_barrier_eV": 0.71, "work_of_separation_J_per_m2": 3.32, "shortest_distance_across_A": 2.48, "interface_dipole_eV": -0.83}, "standard_errors": {}, "definitions": {"electron_barrier_eV": "The substrate's conduction edge less the Fermi level.", "hole_barrier_eV": "The Fermi level less the substrate's valence edge.", "work_of_separation_J_per_m2": "The energy to part the interface into two relaxed slabs, with the film still strained.", "shortest_distance_across_A": "The shortest distance between an atom of the substrate and one of the film.", "interface_dipole_eV": "How far joining raises the film's levels against the substrate's, from where a common vacuum level puts them."}, "search": ["the learned potential PET-MAD, with D3's dispersion, relaxed 32 placings of 2 pairs of endings, and has a work of separation of 3.19 J/m² for this one", "Sb₂Se₃ ends, before relaxing and in one cell of its face, in Se, SbSe at 0.9 Å, SbSe at 2.0 Å, SbSe at 3.0 Å", "HfW₂ ends, before relaxing and in one cell of its face, in Hf, W₂ at 0.9 Å, Hf at 1.9 Å, W₂ at 2.8 Å"], "other_endings": [], "bonding": "shortest distance across 2.48 Å (W–Se, the film's atom first); contacts within 1.17 times their covalent radii and 0.7 Å of both atoms' shortest: W–Se 10.0 per nm² at 2.48–2.97 Å, Hf–Se 12.9 per nm² at 2.60–3.00 Å, W–Sb 5.0 per nm² at 2.70–3.38 Å, Hf–Sb 7.2 per nm² at 2.85–3.40 Å", "structure": {"cell_A": [[0.0, 11.636, 0.0], [-11.974, 0.0, 0.0], [0.0, 0.0, 50.4]], "symbols": "Se Sb Se Se Sb Sb Se Se Sb Se Se Sb Se Se Sb Sb Se Se Sb Se Se Sb Se Se Sb Sb Se Se Sb Se Se Sb Se Se Sb Sb Se Se Sb Se Se Sb Se Se Sb Sb Se Se Sb Se Se Sb Se Se Sb Sb Se Se Sb Se Se Sb Se Se Sb Sb Se Se Sb Se Se Sb Se Se Sb Sb Se Se Sb Se Se Sb Se Se Sb Sb Se Se Sb Se Se Sb Se Se Sb Sb Se Se Sb Se Se Sb Se Se Sb Sb Se Se Sb Se Se Sb Se Se Sb Sb Se Se Sb Se W W Hf W W Hf W W Hf W W Hf W W Hf W W Hf W W Hf W W Hf W W Hf W W Hf W W Hf W W Hf W W Hf W W Hf W W Hf W W Hf W W Hf W W Hf W W Hf W W Hf W W Hf W W Hf W W Hf W W Hf W W Hf W W Hf W W Hf W W Hf W W Hf W W Hf W W Hf W W Hf W W Hf W W Hf W W Hf", "substrate_atoms": 120, "positions_from_the_learned_potential_A": [[-6.99, 2.22, 7.07], [-5.0, 0.53, 7.95], [-5.0, 5.28, 7.89], [-6.99, 10.08, 9.07], [-6.99, 4.04, 9.14], [-4.99, 7.88, 10.05], [-4.99, 1.49, 10.32], [-6.99, 6.42, 11.16], [-6.99, 11.21, 11.4], [-4.99, 9.39, 12.22], [-6.99, 3.57, 13.18], [-4.99, 5.38, 13.96], [-4.99, 0.63, 14.17], [-6.99, 7.3, 15.06], [-6.99, 2.0, 15.34], [-4.99, 9.64, 16.06], [-4.99, 4.33, 16.34], [-6.99, 11.0, 17.23], [-6.99, 6.26, 17.44], [-4.99, 8.07, 18.22], [-6.99, 2.25, 19.17], [-4.99, 0.44, 19.95], [-4.99, 5.18, 20.17], [-6.99, 10.15, 21.06], [-6.99, 3.82, 21.34], [-4.99, 7.81, 22.06], [-4.99, 1.49, 22.34], [-6.99, 6.45, 23.23], [-6.99, 11.2, 23.44], [-4.99, 9.39, 24.22], [-6.52, 3.82, 25.36], [-4.56, 5.4, 26.88], [-4.96, 0.45, 26.4], [-6.19, 7.41, 26.78], [-6.79, 2.08, 27.36], [-6.12, 10.64, 29.37], [-5.08, 3.36, 29.48], [-8.05, 1.14, 30.45], [-5.11, 6.96, 30.3], [-3.4, 10.28, 29.67], [-3.0, 2.22, 7.07], [-1.01, 0.53, 7.95], [-1.0, 5.28, 7.89], [-2.99, 10.08, 9.07], [-3.0, 4.04, 9.14], [-1.0, 7.88, 10.05], [-1.0, 1.49, 10.32], [-3.0, 6.42, 11.16], [-3.0, 11.21, 11.4], [-1.0, 9.39, 12.22], [-2.99, 3.57, 13.18], [-1.0, 5.38, 13.96], [-1.0, 0.63, 14.17], [-2.99, 7.3, 15.06], [-2.99, 2.0, 15.34], [-1.0, 9.64, 16.06], [-1.0, 4.33, 16.34], [-2.99, 11.0, 17.23], [-2.99, 6.26, 17.44], [-1.0, 8.07, 18.22], [-2.99, 2.25, 19.17], [-1.0, 0.44, 19.95], [-1.0, 5.18, 20.17], [-2.99, 10.15, 21.06], [-2.99, 3.82, 21.34], [-1.0, 7.81, 22.06], [-1.0, 1.49, 22.34], [-2.99, 6.45, 23.23], [-2.99, 11.2, 23.44], [-1.0, 9.39, 24.22], [-2.96, 3.76, 25.23], [-0.5, 5.53, 25.9], [-0.77, 0.64, 26.21], [-2.57, 7.2, 27.36], [-2.88, 2.01, 27.19], [-11.76, 9.37, 27.41], [-0.81, 3.85, 28.17], [-2.48, 1.72, 30.59], [-1.98, 5.92, 29.61], [-0.05, 8.81, 30.52], [-10.98, 2.22, 7.07], [-8.99, 0.53, 7.95], [-8.99, 5.28, 7.89], [-10.98, 10.08, 9.07], [-10.98, 4.04, 9.14], [-8.99, 7.88, 10.05], [-8.98, 1.49, 10.32], [-10.98, 6.42, 11.16], [-10.98, 11.21, 11.4], [-8.98, 9.39, 12.22], [-10.98, 3.57, 13.18], [-8.98, 5.38, 13.96], [-8.98, 0.63, 14.17], [-10.98, 7.3, 15.06], [-10.98, 2.0, 15.34], [-8.98, 9.64, 16.06], [-8.98, 4.33, 16.34], [-10.98, 11.0, 17.23], [-10.98, 6.26, 17.44], [-8.98, 8.07, 18.22], [-10.98, 2.25, 19.17], [-8.98, 0.44, 19.95], [-8.98, 5.18, 20.17], [-10.98, 10.15, 21.06], [-10.98, 3.82, 21.34], [-8.98, 7.81, 22.06], [-8.98, 1.49, 22.34], [-10.98, 6.45, 23.23], [-10.98, 11.2, 23.44], [-8.98, 9.39, 24.22], [-10.61, 3.77, 25.05], [-8.14, 5.82, 26.22], [-8.75, 0.66, 26.02], [-10.76, 7.01, 27.37], [-10.79, 2.2, 27.04], [-9.07, 10.21, 27.78], [-8.16, 4.61, 28.68], [-11.29, 1.11, 29.9], [-10.42, 5.27, 30.24], [-8.65, 8.26, 29.86], [-6.54, 0.74, 43.33], [-3.94, 1.97, 43.32], [-8.84, 2.52, 42.46], [-5.84, 2.52, 41.57], [-4.64, 0.19, 41.57], [-7.64, 0.19, 40.61], [-5.24, 4.26, 39.65], [-7.64, 3.1, 39.65], [-5.25, 1.35, 38.71], [-7.04, 10.66, 37.73], [-8.24, 1.35, 37.73], [-6.44, 3.68, 36.77], [-6.44, 0.76, 35.8], [-4.06, 1.94, 35.82], [-8.82, 2.51, 34.84], [-5.86, 2.52, 33.85], [-4.65, 0.17, 33.88], [-7.58, 0.11, 32.96], [-5.3, 4.31, 31.84], [-7.66, 3.16, 32.0], [-5.24, 1.32, 31.09], [-1.75, 3.07, 43.33], [-11.13, 4.29, 43.32], [-4.05, 4.85, 42.46], [-1.05, 4.85, 41.57], [-11.83, 2.51, 41.57], [-2.85, 2.52, 40.61], [-0.45, 6.59, 39.65], [-2.85, 5.42, 39.65], [-0.46, 3.68, 38.71], [-2.25, 1.35, 37.73], [-3.45, 3.68, 37.73], [-1.65, 6.01, 36.77], [-1.66, 3.1, 35.82], [-11.24, 4.26, 35.82], [-4.07, 4.85, 34.87], [-1.08, 4.83, 33.86], [-11.84, 2.51, 33.9], [-2.92, 2.56, 33.07], [-0.45, 6.55, 31.89], [-3.04, 5.42, 32.02], [-0.55, 3.58, 31.09], [-4.14, 7.73, 43.33], [-1.55, 8.95, 43.32], [-6.44, 9.5, 42.46], [-3.45, 9.5, 41.57], [-2.25, 7.17, 41.57], [-5.24, 7.17, 40.61], [-2.85, 11.24, 39.65], [-5.25, 10.08, 39.65], [-2.85, 8.33, 38.71], [-4.65, 6.01, 37.73], [-5.84, 8.33, 37.73], [-4.05, 10.66, 36.77], [-4.04, 7.76, 35.84], [-1.63, 8.91, 35.83], [-6.44, 9.49, 34.87], [-3.43, 9.49, 33.95], [-2.23, 7.15, 33.91], [-5.26, 7.18, 33.14], [-2.81, 11.25, 32.04], [-5.19, 10.0, 31.87], [-2.76, 8.34, 31.28], [-11.33, 10.05, 43.33], [-8.73, 11.28, 43.32], [-1.65, 0.19, 42.46], [-10.63, 0.19, 41.57], [-9.43, 9.49, 41.57], [-0.45, 9.5, 40.61], [-10.03, 1.93, 39.65], [-0.46, 0.77, 39.65], [-10.04, 10.66, 38.71], [-11.83, 8.33, 37.73], [-1.05, 10.66, 37.73], [-11.23, 1.35, 36.77], [-11.2, 10.08, 35.8], [-8.83, 11.24, 35.79], [-1.65, 0.2, 34.88], [-10.58, 0.19, 33.85], [-9.41, 9.48, 33.82], [-0.45, 9.56, 33.05], [-9.99, 1.97, 31.98], [-0.53, 0.73, 32.07], [-9.93, 10.62, 30.99], [-8.93, 5.4, 43.33], [-6.34, 6.62, 43.32], [-11.23, 7.17, 42.46], [-8.24, 7.17, 41.57], [-7.04, 4.84, 41.57], [-10.03, 4.84, 40.61], [-7.64, 8.91, 39.65], [-10.04, 7.75, 39.65], [-7.64, 6.01, 38.71], [-9.44, 3.68, 37.73], [-10.63, 6.01, 37.73], [-8.84, 8.33, 36.77], [-8.85, 5.43, 35.83], [-6.46, 6.58, 35.84], [-11.23, 7.17, 34.82], [-8.25, 7.18, 33.89], [-7.05, 4.86, 33.92], [-10.04, 4.81, 33.06], [-7.47, 8.94, 31.98], [-10.08, 7.66, 31.9], [-7.69, 5.97, 31.14]], "relaxed_positions_A": [[-6.99, 2.22, 7.07], [-5.0, 0.53, 7.95], [-5.0, 5.28, 7.89], [-6.99, 10.08, 9.07], [-6.99, 4.04, 9.14], [-4.99, 7.88, 10.05], [-4.99, 1.49, 10.32], [-6.99, 6.42, 11.16], [-6.99, 11.21, 11.4], [-4.99, 9.39, 12.22], [-6.99, 3.57, 13.18], [-4.99, 5.38, 13.96], [-4.99, 0.63, 14.17], [-6.99, 7.3, 15.06], [-6.99, 2.0, 15.34], [-4.99, 9.64, 16.06], [-4.99, 4.33, 16.34], [-6.99, 11.0, 17.23], [-6.99, 6.26, 17.44], [-4.99, 8.07, 18.22], [-6.99, 2.25, 19.17], [-4.99, 0.44, 19.95], [-4.99, 5.18, 20.17], [-6.99, 10.15, 21.06], [-6.99, 3.82, 21.34], [-4.99, 7.81, 22.06], [-4.99, 1.49, 22.34], [-6.99, 6.45, 23.23], [-6.99, 11.2, 23.44], [-4.99, 9.39, 24.22], [-6.81, 3.89, 25.54], [-4.67, 5.86, 27.37], [-4.99, 0.69, 26.1], [-6.56, 7.56, 26.86], [-6.95, 1.96, 27.25], [-5.86, 10.62, 29.59], [-6.0, 3.47, 30.25], [-8.02, 0.77, 30.81], [-5.16, 7.01, 30.64], [-3.23, 10.03, 29.92], [-3.0, 2.22, 7.07], [-1.01, 0.53, 7.95], [-1.0, 5.28, 7.89], [-2.99, 10.08, 9.07], [-3.0, 4.04, 9.14], [-1.0, 7.88, 10.05], [-1.0, 1.49, 10.32], [-3.0, 6.42, 11.16], [-3.0, 11.21, 11.4], [-1.0, 9.39, 12.22], [-2.99, 3.57, 13.18], [-1.0, 5.38, 13.96], [-1.0, 0.63, 14.17], [-2.99, 7.3, 15.06], [-2.99, 2.0, 15.34], [-1.0, 9.64, 16.06], [-1.0, 4.33, 16.34], [-2.99, 11.0, 17.23], [-2.99, 6.26, 17.44], [-1.0, 8.07, 18.22], [-2.99, 2.25, 19.17], [-1.0, 0.44, 19.95], [-1.0, 5.18, 20.17], [-2.99, 10.15, 21.06], [-2.99, 3.82, 21.34], [-1.0, 7.81, 22.06], [-1.0, 1.49, 22.34], [-2.99, 6.45, 23.23], [-2.99, 11.2, 23.44], [-1.0, 9.39, 24.22], [-3.12, 4.12, 25.6], [-1.13, 6.08, 25.72], [-1.17, 0.75, 26.38], [-2.97, 7.69, 26.87], [-3.08, 2.2, 27.4], [-11.83, 9.4, 27.73], [-0.88, 3.67, 28.68], [-2.66, 1.61, 30.88], [-2.14, 5.73, 29.84], [-0.05, 8.63, 30.84], [-10.98, 2.22, 7.07], [-8.99, 0.53, 7.95], [-8.99, 5.28, 7.89], [-10.98, 10.08, 9.07], [-10.98, 4.04, 9.14], [-8.99, 7.88, 10.05], [-8.98, 1.49, 10.32], [-10.98, 6.42, 11.16], [-10.98, 11.21, 11.4], [-8.98, 9.39, 12.22], [-10.98, 3.57, 13.18], [-8.98, 5.38, 13.96], [-8.98, 0.63, 14.17], [-10.98, 7.3, 15.06], [-10.98, 2.0, 15.34], [-8.98, 9.64, 16.06], [-8.98, 4.33, 16.34], [-10.98, 11.0, 17.23], [-10.98, 6.26, 17.44], [-8.98, 8.07, 18.22], [-10.98, 2.25, 19.17], [-8.98, 0.44, 19.95], [-8.98, 5.18, 20.17], [-10.98, 10.15, 21.06], [-10.98, 3.82, 21.34], [-8.98, 7.81, 22.06], [-8.98, 1.49, 22.34], [-10.98, 6.45, 23.23], [-10.98, 11.2, 23.44], [-8.98, 9.39, 24.22], [-11.03, 3.91, 25.21], [-8.47, 5.87, 26.29], [-8.96, 0.55, 26.18], [-11.25, 6.92, 27.58], [-11.06, 2.31, 27.11], [-9.09, 10.15, 28.05], [-8.45, 4.7, 28.71], [-11.3, 0.92, 30.18], [-10.45, 5.12, 30.53], [-8.61, 8.13, 30.15], [-6.5, 0.54, 43.64], [-3.91, 1.76, 43.64], [-8.8, 2.31, 42.77], [-5.81, 2.32, 41.89], [-4.61, -0.02, 41.88], [-7.6, -0.02, 40.93], [-5.21, 4.06, 39.96], [-7.61, 2.89, 39.96], [-5.21, 1.15, 39.02], [-7.01, 10.46, 38.04], [-8.21, 1.15, 38.04], [-6.41, 3.47, 37.09], [-6.42, 0.55, 36.13], [-4.03, 1.72, 36.15], [-8.81, 2.28, 35.15], [-5.83, 2.32, 34.21], [-4.61, -0.04, 34.2], [-7.57, -0.1, 33.34], [-5.11, 4.17, 32.45], [-7.67, 2.89, 32.3], [-5.28, 1.18, 31.53], [-1.71, 2.87, 43.64], [-11.09, 4.09, 43.64], [-4.01, 4.64, 42.77], [-1.02, 4.64, 41.89], [-11.79, 2.31, 41.88], [-2.81, 2.31, 40.93], [-0.42, 6.38, 39.96], [-2.82, 5.22, 39.96], [-0.42, 3.48, 39.02], [-2.22, 1.15, 38.04], [-3.42, 3.47, 38.04], [-1.62, 5.8, 37.09], [-1.61, 2.9, 36.15], [-11.2, 4.05, 36.12], [-4.01, 4.66, 35.24], [-1.01, 4.63, 34.2], [-11.82, 2.28, 34.18], [-2.88, 2.36, 33.44], [-0.41, 6.32, 32.24], [-2.9, 5.2, 32.38], [-0.57, 3.37, 31.37], [-4.11, 7.52, 43.64], [-1.51, 8.74, 43.64], [-6.41, 9.29, 42.77], [-3.41, 9.3, 41.89], [-2.21, 6.96, 41.88], [-5.21, 6.97, 40.93], [-2.81, 11.04, 39.96], [-5.21, 9.87, 39.96], [-2.82, 8.13, 39.02], [-4.61, 5.8, 38.04], [-5.81, 8.13, 38.04], [-4.01, 10.46, 37.09], [-4.0, 7.56, 36.16], [-1.6, 8.72, 36.15], [-6.4, 9.29, 35.19], [-3.39, 9.3, 34.23], [-2.18, 6.97, 34.24], [-5.18, 6.99, 33.49], [-2.81, 11.07, 32.28], [-5.17, 9.8, 32.15], [-2.68, 8.11, 31.57], [-11.29, 9.85, 43.64], [-8.7, 11.07, 43.64], [-1.62, -0.01, 42.77], [-10.6, -0.01, 41.89], [-9.4, 9.29, 41.88], [-0.42, 9.29, 40.93], [-10.0, 1.73, 39.96], [-0.42, 0.57, 39.96], [-10.0, 10.46, 39.02], [-11.8, 8.13, 38.04], [-1.02, 10.46, 38.04], [-11.2, 1.15, 37.09], [-11.18, 9.88, 36.12], [-8.81, 11.02, 36.11], [-1.64, 0.01, 35.19], [-10.58, -0.02, 34.14], [-9.38, 9.27, 34.12], [-0.42, 9.36, 33.38], [-9.97, 1.77, 32.27], [-0.55, 0.53, 32.34], [-9.94, 10.41, 31.33], [-8.9, 5.19, 43.64], [-6.3, 6.42, 43.64], [-11.2, 6.97, 42.77], [-8.2, 6.97, 41.89], [-7.0, 4.63, 41.88], [-10.0, 4.64, 40.93], [-7.6, 8.71, 39.96], [-10.0, 7.55, 39.96], [-7.61, 5.8, 39.02], [-9.4, 3.47, 38.04], [-10.6, 5.8, 38.04], [-8.8, 8.13, 37.09], [-8.81, 5.22, 36.12], [-6.43, 6.38, 36.15], [-11.18, 6.97, 35.13], [-8.21, 6.97, 34.15], [-7.02, 4.64, 34.2], [-9.99, 4.59, 33.34], [-7.43, 8.7, 32.29], [-10.06, 7.44, 32.18], [-7.59, 5.71, 31.33]], "largest_force_eV_per_A": 0.052}, "notes_on_the_results": {"warnings": ["The joined cell has rearranged, moving an atom of Se in Sb₂Se₃ by 2.8 Å, and another search could end elsewhere.", "The crystals have begun to react or mix, and the values include that. These atoms have lost at least half of their shortest bonds to their own crystal, and are bonded to the other: 6 Se of Sb₂Se₃ (from Sb to W), 1 Sb of Sb₂Se₃ (from Se to Hf), 1 Se of Sb₂Se₃ (from Sb to Hf) and 2 Sb of Sb₂Se₃ (from Se to W)."]}, "run_times": ["structure search with the learned potential PET-MAD and D3 (225 atoms): 865 s on 16 vCPUs (AMD EPYC).", "r²SCAN+rVV10 potentials and edges of a bulk crystal in our DFT code (20 atoms): 27 s on 16 vCPUs (AMD EPYC).", "HSE06 band edges of a bulk crystal in our DFT code (20 atoms): 43 s on 16 vCPUs (AMD EPYC).", "r²SCAN+rVV10 relaxation of a slab in our DFT code, 5 runs (105 to 225 atoms): 260 to 4,434 s each on 16 vCPUs (AMD EPYC, Intel Xeon).", "r²SCAN+rVV10 single point of a slab in our DFT code (225 atoms): 492 s on 60 vCPUs (AMD EPYC).", "r²SCAN+rVV10 single point of a slab in our DFT code, 2 runs (105 to 120 atoms): 228 to 399 s each on 16 vCPUs (AMD EPYC)."]}